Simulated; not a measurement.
{"formula": "Pb(OH)At", "space_group": "Pnma", "property": "a calculation that gave no result", "of": {"calculation": "Bader's analysis"}, "method": {"name": "Bader's analysis, for the crystal as relaxed in r²SCAN", "program": "dft"}, "notes": ["The remaining notes are on the crystal's structure and ground state.", "Nearly all the compounds of At from which the hull is built are copies of like elements' compounds, so a missing competing phase is likelier than usual.", "Spin–orbit coupling, left out unless a result names it, is strong in At. In our r²SCAN tests it raised four astatides' formation energies by 0.2 eV per At atom, lowered KAtF₄'s by as much, and narrowed the astatides' gaps by up to 0.9 eV.", "The gap in r²SCAN is typically 20 to 30% too narrow, by our tests.", "With spin–orbit coupling a gap in r²SCAN is usually too narrow, so it needn't be nearer the real one than the gap without."], "structure": {"cell": {"a": 8.096, "b": 4.288, "c": 10.723}, "sites": [["Pb", "4c", 0.1743, 0.25, 0.0794], ["O", "4c", 0.3882, 0.25, 0.4677], ["H", "4c", 0.3185, 0.25, 0.3943], ["At", "4c", 0.4501, 0.25, 0.8199]], "relaxed_in": "r²SCAN", "starting_structure": "a guess, made by putting other elements into another crystal's structure, with its cell estimated from like compounds, by learned potentials and a fit to DFT's volumes"}, "ground_state": {"method": "r²SCAN", "program": "dft", "energy_above_hull_meV_per_atom": 0, "magnetic_order": "none"}, "notes_on_the_results": {"notes": ["The DFT code has no result, since this run didn't finish."]}, "run_times": {"this_calculation": ["r²SCAN single point with Bader charges, stopped by an error, 3 runs (16 atoms, 120 k-points): 59 to 90 s each on 16 vCPUs (Intel Xeon), summing to 3.5 min."]}}